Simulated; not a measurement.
{"formula": "FeZr6N4", "space_group": "Cmcm", "property": "altermagnetism and spin splitting", "method": {"name": "r²SCAN", "program": "dft", "known_error": "Its classing of a given order agreed with a second analysis for all 137 antiferromagnets in our tests, so it is as sure as the calculated order and structure."}, "notes": ["The remaining notes are on the crystal's structure and ground state.", "r²SCAN can give a metal moments that are too large, or that the real one lacks, and can choose the wrong order."], "structure": {"cell": {"a": 3.275, "b": 10.957, "c": 17.116}, "sites": [["Fe", "4c", 0, 0.163, 0.25], ["Zr", "4a", 0, 0, 0], ["Zr", "4c", 0, 0.8407, 0.25], ["Zr", "8f", 0, 0.2741, 0.0819], ["Zr", "8f", 0, 0.4572, 0.6553], ["N", "8f", 0, 0.094, 0.6197], ["N", "8f", 0, 0.362, 0.5385]], "relaxed_in": "r²SCAN", "starting_structure": "a guess, made by putting other elements into a known structure and scaling its cell"}, "values": {"is_altermagnet": false, "largest_spin_moment_within_a_sphere_μB": 1.7}, "ground_state": {"method": "r²SCAN", "program": "dft", "energy_above_hull_meV_per_atom": 26, "magnetic_order": "antiferromagnetic"}, "notes_on_the_results": {"notes": ["In the calculated order, spins are parallel out to 3.28 Å, and opposed in all of the Fe–Fe pairs at 5.72 Å and in none at 6.55 Å. The real crystal's pattern can be another.", "It isn't an altermagnet, since a translation takes one spin's atoms to the other's, which makes the two spins' bands the same at every k-point. None of the orders that were searched is one."]}}